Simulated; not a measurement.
{"formula": "Ni12Sn3Bi", "space_group": "P4/mmm", "property": "orbital make-up of the electronic states", "method": {"name": "r²SCAN, with Löwdin's projections of the states", "program": "our DFT code", "known_error": "In our tests on 61 crystals, our DFT code and VASP agreed within 0.05 eV on a centre and 1 point on a share nine times in ten, but another choice of orbitals often changes a share by 10 to 60% of itself, and typically moves a centre by 0.1 eV, or by 0.3 for an early metal's d and 0.7 for a metal's p."}, "notes": ["Our DFT code projects the states on free atoms' orbitals, made orthogonal by Löwdin's method, and our own script averages over energy, so counts and shares are approximate.", "A shell's centre is the mean energy of the middle 80% of its filled states, over all its element's atoms, and its marks are the means around their 10% and 90% points. Its count includes its share of the bonds, so a formally empty shell has one too.", "Energies are from the Fermi level, and states are counted down to −12 eV, or −17 for Sn 5s, Sn 5p, Bi 6s and Bi 6p. A shell may have gaps between its marks, so its centre is a mean and needn't be a level. Weight in a distant band can pull a mark far out, and the centre too.", "Densities of states are of both spins, and are converged to about 5%, except beside narrow peaks and in dips. Those at the Fermi level are averaged over about 0.1 eV, so beside a steep edge they take in its tail.", "The rest of the states lies in shells that aren't named, such as most elements' outer s, or in no orbital, as between the atoms. Most metals' empty p shells aren't projected on, so their neighbours' counts and shares take in part of that weight.", "These states are calculated without spin–orbit coupling, which would split Bi 6p and Sn 5p."], "values": {"filled_shells": {"Ni 3d": {"electrons_per_atom": 8.9, "centre_eV": -1.85, "lower_mark_eV": -3.5, "upper_mark_eV": -0.7}, "Sn 5s": {"electrons_per_atom": 1.5, "centre_eV": -8.64, "lower_mark_eV": -10.7, "upper_mark_eV": -3.2}, "Sn 5p": {"electrons_per_atom": 2.9, "centre_eV": -4.63, "lower_mark_eV": -7.3, "upper_mark_eV": -2.2}, "Bi 6s": {"electrons_per_atom": 1.7, "centre_eV": -12.36, "lower_mark_eV": -13.8, "upper_mark_eV": -5.2}, "Bi 6p": {"electrons_per_atom": 3.4, "centre_eV": -5.23, "lower_mark_eV": -7.3, "upper_mark_eV": -2.6}}, "states_at_the_fermi_level_per_eV_per_atom": 0.27, "mean_states_per_eV_per_atom_in_ranges_from_the_fermi_level": {"−1.5 to 0 eV": 2.14, "−0.3 to 0 eV": 0.55, "0 to 0.3 eV": 0.43, "0 to 1.5 eV": 0.46}, "shares_at_the_fermi_level_percent": {"Ni 3d": 82, "Sn 5p": 8, "Bi 6p": 6, "the rest": 4}, "states_at_the_fermi_level_per_eV_per_atom_of_its_element": {"Ni 3d": 0.3, "Sn 5s": 0.003, "Sn 5p": 0.11, "Bi 6s": 0.008, "Bi 6p": 0.24}}, "structure": {"cell": {"a": 3.713, "c": 14.838}, "sites": [["Ni", "1a", 0, 0, 0], ["Ni", "1b", 0, 0, 0.5], ["Ni", "2g", 0, 0, 0.2482], ["Ni", "4i", 0, 0.5, 0.1235], ["Ni", "4i", 0, 0.5, 0.3699], ["Sn", "1c", 0.5, 0.5, 0], ["Sn", "2h", 0.5, 0.5, 0.2457], ["Bi", "1d", 0.5, 0.5, 0.5]], "relaxed_in": "r²SCAN", "starting_structure": "a guess, made by putting other elements into a known structure and scaling its cell"}, "ground_state": {"method": "r²SCAN", "program": "our DFT code", "energy_above_hull_meV_per_atom": 57, "magnetic_order": "none"}, "notes_on_the_results": {"notes": ["Within 1.5 eV of the Fermi level the density of states, per eV and atom and averaged over about 0.1 eV, is highest (4.37) at −1.25 eV. It stays above half of that from −1.53 to −0.78 eV, which reaches beyond those 1.5 eV. Within 1.5 eV of the Fermi level it is lowest (0.27) at the Fermi level."]}, "run_times": {"this_property": ["Our DFT code, r²SCAN single point with density of states (16 atoms, 300 k-points, 1,620-point k-mesh for the density of states): 20 s on 16 vCPUs (AMD EPYC)."]}}